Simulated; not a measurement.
{"formula": "Mg2GaO2(BO3)", "space_group": "Pbam", "property": "elastic stiffness", "method": {"name": "r²SCAN, from the stresses under strains of about 1% with the atoms relaxed, at 0 K", "program": "dft", "known_error": "In our tests of r²SCAN on semiconductors and insulators without moments, the bulk modulus was typically 6% from the measured one (167 crystals), and the shear modulus 4%, mostly too high (57)."}, "notes": ["The constants are the independent ones, in Voigt's notation, with x along a and y in the plane of a and b.", "The first three moduli are a polycrystal's, as Hill's means of Reuss's and Voigt's bounds, and they give the sound speeds and the Debye temperature. The hydrostatic bulk modulus is a single crystal's, in the limit of zero pressure. The minimum conductivity is Cahill's estimate of what vibrations alone would carry in the same solid fully disordered, at high temperature, and isn't the crystal's.", "An elastically stable crystal can still have unstable vibrations.", "The remaining notes are on the crystal's structure and ground state.", "The gap in r²SCAN is typically 20 to 30% too narrow, by our tests."], "structure": {"cell": {"a": 9.226, "b": 12.252, "c": 2.969}, "sites": [["Mg", "2a", 0, 0, 0], ["Mg", "2d", 0, 0.5, 0.5], ["Mg", "4g", 0.0012, 0.2812, 0], ["Ga", "4h", 0.2392, 0.1159, 0.5], ["B", "4h", 0.2278, 0.8601, 0.5], ["O", "4g", 0.1104, 0.1431, 0], ["O", "4g", 0.1199, 0.577, 0], ["O", "4h", 0.1238, 0.358, 0.5], ["O", "4h", 0.1502, 0.9568, 0.5], ["O", "4h", 0.1515, 0.7622, 0.5]], "relaxed_in": "r²SCAN", "starting_structure": "a guess, made by putting other elements into another crystal's structure, and relaxing or resizing it with learned potentials"}, "values": {"bulk_modulus_GPa": 174, "shear_modulus_GPa": 90.3, "young_modulus_GPa": 231, "poisson_ratio": 0.28, "elastically_stable": true, "elastic_constants_GPa": {"C11": 359, "C12": 113, "C13": 76.0, "C22": 347, "C23": 82.5, "C33": 319, "C44": 50.9, "C55": 54.2, "C66": 139}, "density_g_per_cm3": 4.14, "hydrostatic_bulk_modulus_GPa": 173, "bulk_modulus_bounds_GPa": [173, 174], "shear_modulus_bounds_GPa": [81.6, 99.0], "universal_anisotropy_index": 1.1, "bulk_over_shear_modulus": 1.92, "young_moduli_along_x_y_z_GPa": [314, 300, 292], "linear_compressibilities_along_x_y_z_per_TPa": [1.75, 1.78, 2.26], "longitudinal_sound_speed_km_per_s": 8.43, "transverse_sound_speed_km_per_s": 4.67, "mean_sound_speed_km_per_s": 5.2, "debye_temperature_K": 736, "minimum_lattice_thermal_conductivity_W_per_m_K": 2.2}, "ground_state": {"method": "r²SCAN", "program": "dft", "energy_above_hull_meV_per_atom": 0, "magnetic_order": "none"}, "run_times": {"this_property": ["r²SCAN relaxation in a fixed cell for the elastic constants, 7 runs (36 atoms, 60 k-points): from 8 s (1 step) to 24 s (5 steps) on 16 vCPUs (AMD EPYC), summing to 2.3 min."]}}